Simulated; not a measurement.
{"property": "capture of carriers at a defect's level", "host": "wurtzite ZnO", "formula": "ZnO", "space_group": "P6_3mc", "defect": "N on a site of O", "symbol": "N_O", "level": "(+2/+1)", "method": "Every value is calculated by DFT, and not measured, in a plane-wave PAW program. The cell has 140 sites, on r²SCAN's lattice. Each charge's start came from a search of many sites, shapes and spins in r²SCAN and HSE06, on an earlier build. HSE06 relaxed those starts. To find two states that a downhill path joins, one charge's structure is then given the other charge and relaxed. There is no spin–orbit coupling, dispersion term, vibrational entropy or narrowing of the gap by vibrations.", "no_result_in_HSE06": "When the lowest N_O(+2) was given an electron, a carrier stayed spread over the cell as it relaxed. When the lowest N_O(+1) was given a hole, a carrier stayed spread over the cell as it relaxed. No two localised states with their level in the gap were obtained. So it has no curves, which doesn't show that the real defect lacks this level.", "run_times": ["HSE06 relaxation and search for lower electronic states in the DFT code, 4 runs (140 atoms): 26 to 40 s each on one H200."]}